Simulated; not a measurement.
{"formula": "LaAu2O4", "space_group": "C2/c", "property": "magnetic ground state among collinear orders", "method": {"name": "r²SCAN", "program": "dft", "known_error": "On insulators without a U in our tests, it told rightly whether a magnet has a net moment or is an antiferromagnet in 124 of 135, missed measured ordered moments by 0.4 μB on average, and gave an order to 9 of 22 that really have none. Its competing phases and elements may have used any of our builds. Put on one zero, their energies agreed within 0.13 meV per atom in nine of ten, but about one magnetic run in fifty ended in another state."}, "notes": ["The moments are spins alone, and a site's is that within a sphere whose radius is about 0.4 of its atom's shortest bond.", "A label such as Au1 counts that element's sites, in the structure's order.", "The values with spin–orbit coupling rest on a further run, with no atom moved and the spins started along c. All the others leave it out."], "caution": "Some of these results are doubtful; see the notes after them.", "values": {"magnetic_order": "antiferromagnetic", "kind_of_order_is_decided_in_this_method": true, "net_moment_μB_per_formula_unit": 0.0, "site_moments_μB": {"Au1": [0.44, -0.44], "O1": [0.1, -0.1], "O2": [0.12, -0.12]}, "with_spin_orbit": {"sizes_of_spin_moments_μB": {"Au": {"from": 0.01, "to": 0.44}}}, "without_it_on_the_same_k_points": {"sizes_of_spin_moments_μB": {"Au": {"from": 0.0, "to": 0.44}}}, "list_of_orders": [{"order": "the ground state's order (spins opposed in all of the Au1–Au1 pairs at 3.05 Å, all at 6.04 Å and none at 6.72 Å)", "energy_meV_per_magnetic_atom": -5.4}, {"order": "spins opposed in all of the Au1–Au1 pairs at 3.05 Å, none at 6.04 Å and all at 6.72 Å", "energy_meV_per_magnetic_atom": -3.1}, {"order": "spins opposed in half of the Au1–Au1 pairs at 3.05 Å, none at 6.04 Å and half at 6.72 Å", "energy_meV_per_magnetic_atom": -1.8}, {"order": "spins opposed in half of the Au1–Au1 pairs at 3.05 Å, half at 6.04 Å and all at 6.72 Å", "energy_meV_per_magnetic_atom": -1.1}, {"order": "parallel spins", "energy_meV_per_magnetic_atom": 0}]}, "structure": {"cell": {"a": 8.596, "b": 10.336, "c": 6.106, "beta": 133.32}, "sites": [["La", "4e", 0, 0.3755, 0.25], ["Au", "4a", 0, 0, 0], ["Au", "4c", 0.25, 0.25, 0], ["O", "8f", 0.1666, 0.1796, 0.2147], ["O", "8f", 0.1952, 0.4239, 0.0872]], "relaxed_in": "r²SCAN", "starting_structure": "a guess, made by putting other elements into another crystal's structure, and relaxing or resizing it with learned potentials"}, "ground_state": {"method": "r²SCAN", "program": "dft", "energy_above_hull_meV_per_atom": 56}, "notes_on_the_results": {"notes": ["By their coarse meshes of k-points, the list's energies can be several meV off.", "Spins are opposed in all of the Au1–Au1 pairs at 3.05 Å. The spins form alternating (1 1 −1) layers, 2.6 Å apart.", "This is the lowest state found from nine collinear starts. The list's distances and energies, per magnetic atom, are from rougher runs with fewer k-points, on the structure relaxed from parallel spins. With the full k-points, and relaxed only where that promised a gain, this state lies 5.4 meV per magnetic atom below parallel spins. Relaxing this order promised next to no gain, so its structure is the one to which the parallel start relaxed. The list leaves out further states, from −0.9 up. The atoms that count as magnetic here are half of the Au.", "Without a U, the gap in r²SCAN of a compound with moments on an open d shell can be several times too narrow."]}}